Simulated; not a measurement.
{"title": "Diffusion of Ru through Ni₃Si, as an interstitial", "series": ["Guests in Ni₃Si, between the sites", "Ru in silicides, between the sites"], "method": "Plane-wave PAW DFT in our DFT code, in a neutral periodic cell of the ideal crystal, of fixed size, at 0 K, with no zero-point energy or spin–orbit coupling. The learned potential PET-MAD-S 1.6 proposed starting structures, and gives none of the values. r²SCAN relaxed them with quicker settings: a 2×2×2 k-mesh, a smearing of 0.2 eV, coarser grids, larger cores for a host's late metals, and plane waves that fade out around 390 eV. r²SCAN's energies are single points at those structures, on a 7×7×7 mesh (interpolated from a coarser one) with that cutoff at 510 eV and a search for lower electronic and magnetic states, and are extrapolated from a smearing of 0.1 eV to none. PBEsol, RPBE and optB86b-vdW gave single points on the coarse mesh, with spin only where r²SCAN has moments and with those structures stretched to each one's own lattice, and take r²SCAN's correction for the mesh.", "search": "The potential found 13 forms and tried 122 paths between them. r²SCAN then made 34 relaxations, screened the saddles that could matter by single points, and made 25 climbing-image elastic bands, from bent starts. No saddle's vibrations were calculated. The search lets the guest push out a host atom that stays near, but adds no other defect to the ideal crystal. This is diffusion through the perfect lattice, while in a real film grain boundaries are often much faster.", "definitions": "The migration barrier is the highest saddle of the lowest path found on which the guest can travel without end, over the defect's lowest form. The highest saddle over the guest's own element is the solution energy plus the barrier. The guest comes from hexagonal close-packed Ru. A relaxation volume is by how much the defect would swell a free crystal, and directions are on the conventional cell's three axes.", "known_errors": "Interstitials' barriers in compounds haven't been checked against measurements. In tests, a final mesh 1.6 times as dense moved 9 barriers by 0.01 eV on average (0.4% of their size, and 0.03 eV at most), and 21 vacancies' formation energies by 0.03 eV on average (1.4% of their size, and 0.13 eV at most). Cells of twice the size moved 14 barriers by 0.09 eV on average (3.0% of their size, and 0.39 eV at most), and 12 vacancies' formation energies by 0.07 eV on average (2.3% of their size, and 0.29 eV at most). VASP in our DFT code's place moved 7 barriers by 0.01 eV on average (0.3% of their size, and 0.02 eV at most), and 4 vacancies' formation energies by 0.01 eV on average (0.3% of their size, and 0.02 eV at most). The search can miss a lower path or form. Of 53 routes that a test searched again, twice as hard and with other potentials, 4 ended with a saddle or a resting form over 0.1 eV lower, and 2 with one that much higher, by up to 23% of the barrier. ", "doubts": ["Some of these results are doubtful; see the notes after them."], "host": {"name": "Ni₃Si", "structure": "Cu₃Au type", "space_group": "Pm-3m (221)", "r²SCAN lattice constants, Å": [3.464, 3.464, 3.464], "r²SCAN bulk modulus, GPa": 240, "supercell": "108 sites, at least 10.39 Å from their images", "formation energy, eV per atom": {"r²SCAN": -0.43, "PBEsol": -0.53, "RPBE": -0.43, "optB86b-vdW": -0.45}, "r²SCAN mean Bader charges, e": {"Ni": -0.16, "Si": 0.47}, "r²SCAN chemical potentials, in eV from the pure elements'": {"Ni-rich": {"Ni": 0.0, "Si": -1.74}, "Si-rich": {"Ni": -0.58, "Si": 0.0}}}, "values": {"migration barrier, eV": {"r²SCAN": 1.21, "PBEsol": 1.17, "RPBE": 0.95, "optB86b-vdW": 1.03}, "solution energy, eV": {"r²SCAN": 4.43, "PBEsol": 4.47, "RPBE": 3.84, "optB86b-vdW": 4.09}, "highest saddle over the guest's own element, eV": {"r²SCAN": 5.64, "PBEsol": 5.64, "RPBE": 4.79, "optB86b-vdW": 5.12}, "directions": "That barrier is for travel within the (0 0 1) plane or any equivalent.", "migration barrier in all three dimensions (an upper bound), eV": {"r²SCAN": 1.47, "PBEsol": 1.46, "RPBE": 1.26, "optB86b-vdW": 1.34}, "with the guest never resting on a host atom's site": {"lowest such form over the lowest of all, eV": {"r²SCAN": 1.09, "PBEsol": 1.05, "RPBE": 0.86, "optB86b-vdW": 0.94}, "migration barrier from that form, eV": {"r²SCAN": 1.26, "PBEsol": 1.32, "RPBE": 1.18, "optB86b-vdW": 1.25}}, "agreement": "r²SCAN, PBEsol, RPBE and optB86b-vdW put the migration barrier from 0.95 to 1.21 eV, a spread of 21% of r²SCAN's value."}, "rates": {"about": "Each is log₁₀ of a rate in s⁻¹, as ν exp(−E/kT) with that functional's energy. ν is 3.3 THz, the frequency in a sine-shaped well of the limiting hop's r²SCAN height, length and mass. That leaves out the entropy and the number of equivalent hops, which can add two or more decades, and an error of 0.1 eV is 0.75 decades at 400 °C.", "one interstitial's passages over the highest saddle": {"100 °C": {"r²SCAN": -3.8, "PBEsol": -3.3, "RPBE": -0.3, "optB86b-vdW": -1.4}, "400 °C": {"r²SCAN": 3.5, "PBEsol": 3.8, "RPBE": 5.4, "optB86b-vdW": 4.8}, "800 °C": {"r²SCAN": 6.8, "PBEsol": 7.0, "RPBE": 8.1, "optB86b-vdW": 7.7}}}, "the lowest form, in r²SCAN": {"form": "The guest is on a site of Ni, 0.07 Å from its centre. Empty or shared site: Ni (2.4 Å from the guest). An atom of Ni (2.6 Å from the guest) lies off the sites, 2.04 Å from an atom of Ni. An atom of Ni (2.6 Å from the guest) lies off the sites, 2.04 Å from an atom of Ni.", "guest's nearest atoms' distances, Å": {"Si": [2.5, 2.5, 2.51, 2.51], "Ni": [2.54, 2.54, 2.55, 2.55, 2.55, 2.56, 2.56, 2.62, 2.62]}, "guest's Bader charge, e": -0.31, "guest's Bader volume, Å³": 14.1, "guest's moment, μB": 0.15, "relaxation volume, Å³": 23.0, "atoms around the guest (x y z from it, Å)": "Si 1.74 -0.07 1.80; Si -1.74 -0.07 1.80; Si 1.84 -0.30 -1.69; Si -1.84 -0.30 -1.69; Ni 0.00 1.75 1.85; Ni 0.00 -1.88 -1.71; Ni 0.00 -1.82 1.78; Ni -1.75 -1.85 0.06; Ni 1.75 -1.85 0.06; Ni 1.85 1.74 0.32; Ni -1.85 1.74 0.32; Ni 1.02 1.70 -1.72; Ni -1.02 1.70 -1.72; Ni 0.00 0.00 -3.35; Ni 0.00 3.37 -0.03; Ni 3.47 -0.07 0.06; Ni -3.47 -0.07 0.06; Ni 0.00 -0.05 3.48"}, "the highest saddle, in r²SCAN": {"on a hop in which": "an atom of Ni moves 1.51 Å and the guest moves 1.51 Å", "guest's nearest atoms' distances, Å": {"Ni": [2.18, 2.18, 2.36, 2.36, 2.59, 2.59], "Si": [2.23, 2.23]}, "guest's Bader charge, e": -0.94, "guest's Bader volume, Å³": 15.3, "guest's moment, μB": 0.0, "relaxation volume, Å³": 26.2, "atoms around the guest (x y z from it, Å)": "Ni 0.00 2.14 -0.43; Ni 0.00 -0.43 2.14; Si -2.12 -0.49 -0.49; Si 2.12 -0.49 -0.49; Ni 0.00 -0.49 -2.31; Ni 0.00 -2.31 -0.49; Ni -1.72 1.36 1.36; Ni 1.73 1.36 1.36; Ni -1.70 1.31 -2.08; Ni -1.70 -2.08 1.31; Ni 1.70 1.31 -2.08; Ni 1.70 -2.08 1.31"}, "path": {"about": "Energies here are r²SCAN's with the quicker settings, over form A, which is the lowest with the final ones. These hops can be repeated without end, and each round advances the guest by 3.46 Å along [1 0 0] on average.", "forms": {"A": {"energy, eV": 0.0, "form": "The guest is on a site of Ni, 0.07 Å from its centre. Empty or shared site: Ni (2.4 Å from the guest). An atom of Ni (2.6 Å from the guest) lies off the sites, 2.04 Å from an atom of Ni. An atom of Ni (2.6 Å from the guest) lies off the sites, 2.04 Å from an atom of Ni."}, "B": {"energy, eV": 1.13, "form": "The guest lies off the sites, 0.96 Å from the nearest. Empty or shared site: Ni (1.0 Å from the guest). An atom of Ni lies off the sites, 2.1 Å from the guest."}, "C": {"energy, eV": 0.48, "form": "The guest is on a site of Ni, 0.4 Å from its centre. Empty or shared site: Ni (2.8 Å from the guest). An atom of Ni (2.3 Å from the guest) lies off the sites, 2.02 Å from an atom of Ni. An atom of Ni (3.6 Å from the guest) lies off the sites, 2.02 Å from an atom of Ni."}, "D": {"energy, eV": 0.3, "form": "The guest is on a site of Ni, 0.04 Å from its centre. Empty or shared site: Ni (3.5 Å from the guest). An atom of Ni (3.7 Å from the guest) lies off the sites, 2.03 Å from an atom of Ni. An atom of Ni (3.7 Å from the guest) lies off the sites, 2.03 Å from an atom of Ni."}}, "hops": [{"from": "B", "to": "C", "in which": "an atom of Ni moves 1.51 Å and the guest moves 1.51 Å", "top, eV": 1.28}, {"from": "C", "to": "D", "in which": "an atom of Ni moves 1.04 Å", "top, eV": 0.69}, {"from": "D", "to": "C", "in which": "an atom of Ni moves 1.04 Å", "top, eV": 0.69}, {"from": "C", "to": "B", "in which": "an atom of Ni moves 1.51 Å and the guest moves 1.51 Å", "top, eV": 1.28}]}, "notes_on_the_results": {"doubts": ["The search stopped with hops still untried that might give a lower path."]}, "run_times": ["r²SCAN relaxation of the perfect supercell, in our DFT code (108 atoms): 38 s on 16 vCPUs (AMD EPYC).", "r²SCAN single points at the full cutoff, on the fine mesh with a search for lower electronic states, and on the coarse mesh, in our DFT code, 7 runs (108 to 109 atoms): 34 to 101 s each on one H100.", "single points in PBEsol, RPBE, optB86b-vdW, in our DFT code, 2 runs (108 to 109 atoms): 28 to 103 s each on one H100.", "relaxations of a reference crystal or molecule in each functional, in our DFT code, 8 runs (1 to 8 atoms): 6 to 20 s each on 8 vCPUs (AMD EPYC).", "a search for forms and paths with the learned potential PET-MAD-S 1.6, which only proposes structures (109 atoms): 4,109 s on 8 vCPUs (AMD EPYC).", "a stretch of the search for the lowest path, which is many r²SCAN relaxations and elastic bands, in our DFT code (109 atoms): 1,515 s on one H100."]}